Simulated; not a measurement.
{"material": "amorphous As₄₄Ge₁₁Te₄₅", "family": "chalcogenide glasses", "design": {"Ge": 11, "As": 44, "Sb": 0, "Si": 0, "Ga": 0, "chalcogens": {"Te": 100}}, "nominal_atomic_percent": {"As": 44, "Ge": 11, "Te": 45.0}, "method": "One small cell of this glass, which a learned potential quenched from the melt. r²SCAN-D3 in the DFT code relaxed the atoms without spin, in a cell whose volume the potential had set, and HSE06 was run on the result. A gap lies between a cell's highest filled and lowest empty levels at Γ. The gap without tail states leaves about four orbitals per hundred atoms out of each band. The formation energy is from the elements' crystals, with no correction. The quench is many orders of magnitude faster than any real melt's, and the glass has no hydrogen or pores, so a deposited film may be denser or lighter. This composition may crystallise or unmix when it is really melted. In tests r²SCAN-D3 lowered the potential's resting cells by 20 to 75 meV/atom, so the potential's structures are approximate.", "check_against_measurements": "None of these values has been checked against measurements.", "atoms_in_the_cell": {"As": 36, "Ge": 9, "Te": 37}, "shows_crystalline_order": false, "formation_energy_ev_per_atom": 0.1, "r2scan_gap_ev": 0.46, "r2scan_gap_without_tail_states_ev": 1.043, "hse06_gap_ev": 0.749, "hse06_gap_without_tail_states_ev": 1.37, "relaxation": {"converged": true, "steps": 27, "energy_change_ev": -2.291, "largest_force_left_ev_per_angstrom": 0.048}, "structure_from_the_learned_potential": {"cubic_cell_side_angstrom": 13.745, "positions_angstrom": {"As": [[6.286, 2.375, 2.515], [11.734, 6.964, 2.508], [8.267, 2.89, 7.924], [0.798, 13.658, 2.266], [9.501, 6.501, 8.909], [6.207, 10.226, 7.459], [0.593, 10.595, 10.301], [8.239, 7.512, 0.79], [8.221, 5.257, 7.16], [7.464, 11.633, 9.106], [9.637, 1.496, 3.558], [4.065, 12.349, 2.876], [2.326, 6.626, 11.058], [1.616, 7.557, 1.92], [3.63, 4.602, 10.426], [11.212, 11.772, 12.493], [1.6, 5.686, 3.629], [3.107, 0.592, 1.647], [2.554, 7.527, 8.704], [9.052, 8.607, 7.629], [10.765, 13.308, 4.655], [7.606, 0.275, 2.724], [0.936, 10.609, 12.789], [9.066, 7.815, 12.184], [3.176, 2.22, 3.543], [2.813, 4.202, 2.057], [7.599, 4.253, 11.165], [9.116, 2.329, 13.682], [6.245, 3.222, 9.333], [1.723, 13.214, 5.738], [3.794, 0.769, 11.2], [7.585, 6.661, 10.477], [7.97, 0.134, 0.282], [8.22, 3.752, 1.767], [13.435, 8.771, 2.906], [1.755, 11.811, 3.668]], "Ge": [[10.391, 7.171, 4.586], [4.346, 9.861, 11.535], [12.307, 4.26, 8.297], [2.846, 9.792, 9.601], [10.141, 12.839, 0.72], [7.751, 10.261, 3.444], [6.931, 11.612, 5.474], [12.591, 7.526, 12.488], [1.785, 3.435, 9.29]], "Te": [[13.394, 3.485, 10.696], [7.867, 7.769, 4.344], [9.798, 10.41, 9.35], [12.559, 13.647, 8.699], [8.866, 13.088, 6.454], [11.712, 1.88, 7.025], [0.665, 1.592, 4.363], [4.326, 6.457, 5.591], [13.406, 11.854, 6.78], [6.799, 3.05, 5.036], [3.437, 3.042, 12.501], [1.031, 4.542, 7.096], [9.749, 3.117, 10.076], [4.298, 7.496, 12.568], [6.344, 0.917, 10.56], [0.727, 8.56, 5.394], [6.629, 5.337, 0.285], [0.622, 6.037, 0.005], [10.283, 11.282, 2.925], [2.68, 1.052, 8.823], [13.507, 12.976, 12.854], [4.867, 5.765, 2.619], [11.432, 8.665, 6.416], [3.36, 11.502, 13.256], [10.663, 5.774, 12.48], [5.004, 13.39, 5.1], [11.596, 9.519, 0.138], [6.642, 9.593, 1.067], [5.087, 6.993, 8.32], [6.863, 10.463, 11.407], [3.397, 9.114, 4.604], [3.899, 11.429, 7.908], [4.375, 3.598, 6.261], [10.305, 4.761, 5.614], [13.057, 8.295, 10.01], [11.235, 1.466, 1.391], [12.904, 4.731, 3.337]]}}, "structure_relaxed_by_dft": {"cubic_cell_side_angstrom": 13.745, "positions_angstrom": {"As": [[6.221, 2.366, 2.115], [11.723, 6.979, 2.617], [8.228, 3.261, 7.841], [0.139, 13.022, 2.942], [9.287, 6.935, 8.694], [6.234, 10.13, 7.121], [0.788, 10.621, 10.367], [8.57, 7.752, 0.524], [8.024, 5.614, 7.004], [7.17, 11.842, 8.708], [9.82, 1.669, 3.21], [3.427, 11.882, 2.868], [2.226, 6.542, 11.025], [1.658, 7.18, 2.387], [3.878, 4.77, 10.601], [11.408, 11.522, 12.626], [1.201, 5.233, 3.967], [2.246, 0.109, 1.863], [2.652, 7.335, 8.717], [8.905, 9.059, 7.395], [10.552, 13.543, 4.755], [7.726, 0.437, 2.483], [1.217, 10.602, 12.851], [9.239, 8.115, 11.933], [2.729, 1.778, 3.682], [2.017, 3.66, 2.256], [7.931, 4.766, 11.071], [8.659, 2.048, 12.848], [6.402, 3.66, 9.458], [1.724, 12.932, 6.175], [4.463, 1.109, 11.972], [7.51, 7.121, 10.408], [7.98, 13.596, 0.136], [8.059, 3.603, 1.035], [13.456, 8.521, 3.406], [1.452, 11.344, 4.291]], "Ge": [[10.268, 7.283, 4.574], [4.406, 9.874, 11.343], [12.922, 4.29, 8.084], [2.896, 9.654, 9.431], [10.255, 12.829, 0.665], [7.861, 10.274, 3.352], [6.781, 11.655, 5.179], [12.682, 7.662, 12.724], [2.228, 3.22, 9.519]], "Te": [[13.623, 3.427, 10.615], [7.708, 7.829, 4.304], [9.679, 11.02, 8.956], [13.047, 0.31, 8.988], [8.288, 13.621, 6.088], [11.565, 1.951, 7.321], [0.376, 1.281, 4.796], [4.364, 5.842, 5.324], [13.322, 11.923, 7.241], [7.22, 3.411, 4.295], [3.645, 3.415, 12.84], [1.675, 3.599, 7.028], [10.001, 3.699, 9.738], [3.864, 7.781, 12.755], [6.902, 1.414, 10.886], [0.587, 8.029, 5.883], [6.735, 5.802, 0.401], [0.525, 6.02, 0.21], [10.33, 11.454, 3.063], [3.276, 0.826, 9.663], [13.646, 12.878, 12.891], [4.159, 5.155, 2.358], [11.192, 9.175, 6.119], [3.506, 11.81, 12.817], [10.692, 6.002, 12.49], [4.85, 13.32, 4.568], [11.87, 9.575, 0.584], [6.977, 9.936, 0.921], [5.116, 6.655, 8.113], [6.898, 10.555, 11.044], [3.217, 8.451, 4.983], [3.838, 11.367, 7.692], [5.258, 2.905, 6.123], [10.274, 4.963, 5.697], [12.941, 8.537, 10.247], [11.539, 1.264, 1.252], [12.467, 4.571, 3.32]]}}, "run_times": ["a learned potential's quench at 0.5 K/ps in LAMMPS, 4 melts to a run, 4 runs (400 atoms): 6,968 to 7,817 s each on 4 vCPUs (AMD EPYC).", "a learned potential's quench of 6 small cells in LAMMPS (82 atoms): 326 s on 4 vCPUs (AMD EPYC).", "r²SCAN-D3 relaxation, 6 runs (81 to 82 atoms): 210 to 487 s each on 16 vCPUs (AMD EPYC, Intel Xeon).", "r²SCAN-D3 single point, 6 runs (81 to 82 atoms): 12 to 17 s each on 16 vCPUs (AMD EPYC, Intel Xeon).", "HSE06 single point, 6 runs (81 to 82 atoms): 49 to 57 s each on 16 vCPUs (AMD EPYC, Intel Xeon)."]}